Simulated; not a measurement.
{"subject": "Segregation of B to the Σ7 (321)[-111] symmetric tilt boundary of Mo (bcc)", "series": ["Guests at the Σ7 (321)[-111] symmetric tilt boundary of Mo (bcc), in which the guest changes", "B at the grain boundaries of Mo (bcc), in which the boundary changes", "B at the Σ7 (321)[-111] symmetric tilt boundary of bcc metals, in which the host changes"], "method": "Plane-wave PAW r²SCAN, at a cutoff of 450 eV, with no spin–orbit coupling, zero-point energy or entropy. The periodic cell has 150 sites and one guest for every 0.93 nm² of the boundary, 9.3 Å from its images. Its size is fixed, and its second boundary, whose atoms are held, is 12.9 Å away. The learned potential PET-MAD proposed forms at the boundary from 66 starts. r²SCAN relaxed 7 of those forms, mostly the likeliest to be lowest. The perfect crystal, in a cell of 128 sites, was searched likewise. The starts had the guest both on sites and in holes, and an atom that it replaces goes to the perfect crystal. A guest beside a vacancy wasn't tried, and a large one may lie lower there. Relaxations ran to 0.015 eV/Å, looser than the program's default, on 4 k-points with a Gaussian smearing of 0.25 eV. Each energy is a single point on 26 k-points, at a smearing of 0.15 eV, with a search for lower electronic states, extrapolated to no smearing. In those the program solves a few k-points and interpolates to the rest, which isn't its default, and the search's trials take a coarser mesh. The other cells' meshes are about as dense. The other methods are such single points on r²SCAN's lowest structures, scaled to their own volume of Mo: PBEsol (300 eV, lengths × 0.9932) and RPBE (300 eV, lengths × 1.008). Neighbours are an element's atoms up to 1.25 times as far as its nearest. A segregation energy is a form's energy less that of the guest's lowest form in the perfect crystal, so a negative one means that the boundary binds it. Whether the guest would dissolve or precipitate isn't tested.", "known_errors": "In our tests on 14 cases in metals, twice the area moved the lowest segregation energy by 0.04 eV on average (6% of the mean size, and at most 0.20 eV), and the change in the work of separation by 0.05 eV on average (5% of the mean size, and at most 0.39 eV). Harder searches on other potentials found a form over 0.05 eV lower, in the bulk or at the boundary, in none of 40 random cases, and on the faces in 1 of 40.", "lab_check": "This sort missed its lab check, of segregation energies in metals. Differences between guests' enthalpies in one metal were off by 0.43 eV, or 139% of their measured size. The median of three of our higher-energy boundaries stood for a polycrystal. Ours is the lowest site's energy at 0 K, while a measurement is made hot, and averages over many sites.", "clean_boundary": {"method": "r²SCAN", "crystal": "bcc", "sigma": 7, "disorientation_deg": 38.21, "energy_J_m2": 1.988, "excess_volume_A": 0.24, "work_of_separation_J_m2": 4.53, "roomiest_hole_radius_A": 2.08, "roomiest_hole_radius_in_the_bulk_A": 1.76, "repeat_in_coincidence_cells": 1, "found_by": "A search of 2,444 trials on interatomic potentials, ranked by the learned PET-MAD, varied the grains' slide, the boundary's number of atoms and its repeat, at the crystal's composition. r²SCAN relaxed the lowest candidates, and this is the lowest of those that ended soundly, or the simplest that ties with it."}, "in_the_perfect_crystal": [{"form": "interstitial", "r²SCAN": {"nearest_site_of_the_clean_cell_A": 1.58, "guest_to_neighbours_A": {"Mo": [1.98, 1.98, 2.2, 2.2, 2.21, 2.21]}, "guest_Voronoi_volume_A3": 9.6, "largest_move_of_the_host_A": 0.41, "guest_Bader_charge_e": -1.09}}, {"form": "in place of Mo", "r²SCAN": {"site_without_the_guest": {"neighbours": "14 Mo at a mean 2.91 Å", "Voronoi_volume_A3": 15.6}, "guest_off_that_site_A": 0.5, "guest_to_neighbours_A": {"Mo": [2.45, 2.45, 2.45, 2.46, 2.62, 3.02, 3.02, 3.03, 3.03]}, "guest_Voronoi_volume_A3": 14.9, "largest_move_of_the_host_A": 0.05, "guest_Bader_charge_e": -0.77, "above_the_lowest_eV": 0.35}}], "at_the_boundary": [{"form": "interstitial, 0.6 Å from the plane", "such_places_per_nm2": 5.38, "r²SCAN": {"nearest_site_of_the_clean_cell_A": 1.81, "guest_to_neighbours_A": {"Mo": [2.15, 2.24, 2.31, 2.36, 2.43, 2.44, 2.54]}, "guest_Voronoi_volume_A3": 11.7, "largest_move_of_the_host_A": 0.34, "guest_Bader_charge_e": -1.05, "segregation_energy_eV": -2.86}}, {"form": "interstitial, 2.0 Å from the plane", "such_places_per_nm2": 5.38, "r²SCAN": {"nearest_site_of_the_clean_cell_A": 1.32, "guest_to_neighbours_A": {"Mo": [2.1, 2.16, 2.2, 2.23, 2.27, 2.29]}, "guest_Voronoi_volume_A3": 11.0, "largest_move_of_the_host_A": 0.82, "guest_Bader_charge_e": -1.07, "segregation_energy_eV": -2.13}}, {"form": "interstitial, 1.8 Å from the plane", "such_places_per_nm2": 5.38, "r²SCAN": {"nearest_site_of_the_clean_cell_A": 1.35, "guest_to_neighbours_A": {"Mo": [2.13, 2.17, 2.24, 2.24, 2.3, 2.31]}, "guest_Voronoi_volume_A3": 11.5, "largest_move_of_the_host_A": 1.01, "guest_Bader_charge_e": -1.01, "segregation_energy_eV": -1.8}}, {"form": "interstitial, 0.8 Å from the plane", "such_places_per_nm2": 5.38, "r²SCAN": {"nearest_site_of_the_clean_cell_A": 1.61, "guest_to_neighbours_A": {"Mo": [2.1, 2.11, 2.17, 2.19, 2.37, 2.53]}, "guest_Voronoi_volume_A3": 11.0, "largest_move_of_the_host_A": 0.94, "guest_Bader_charge_e": -1.02, "segregation_energy_eV": -1.77}}, {"form": "in place of Mo, 0.6 Å from the plane (the tightest site)", "such_places_per_nm2": 5.38, "r²SCAN": {"site_without_the_guest": {"neighbours": "11 Mo at a mean 2.80 Å", "Voronoi_volume_A3": 15.5}, "guest_off_that_site_A": 0.61, "guest_to_neighbours_A": {"Mo": [2.34, 2.34, 2.39, 2.46, 2.48, 2.55, 2.63, 2.84]}, "guest_Voronoi_volume_A3": 13.2, "largest_move_of_the_host_A": 0.28, "guest_Bader_charge_e": -0.93, "segregation_energy_eV": -1.74}}, {"form": "interstitial, 0.6 Å from the plane", "such_places_per_nm2": 5.38, "r²SCAN": {"nearest_site_of_the_clean_cell_A": 1.91, "guest_to_neighbours_A": {"Mo": [2.09, 2.12, 2.12, 2.16, 2.18, 2.24]}, "guest_Voronoi_volume_A3": 10.1, "largest_move_of_the_host_A": 0.2, "guest_Bader_charge_e": -1.13, "segregation_energy_eV": -1.73}}], "lowest_form": {"segregation_energy_eV": {"r²SCAN": -2.86, "PBEsol": -2.86, "RPBE": -2.6}, "agreement": "The methods agree on the sign. In r²SCAN, PBEsol and RPBE the boundary binds the guest. They span 0.26 eV, or 9% of the largest."}, "cohesion": {"method": "The cell is parted at the weakest cut that was found for the clean boundary (others may be as weak) by 13 Å of vacuum, with a dipole correction, and relaxed. The change in the work of separation is the guest's energy on the faces less that in its lowest form at the boundary (Rice and Wang's measure), so a positive one strengthens it and a negative one embrittles it. This is ideal brittle parting, with no plasticity, and it matters only as far as the guest gathers there. r²SCAN relaxed 3 of the potential's forms on the faces.", "lab_check": "This sort passed its lab check, of the sign of a guest's effect on cohesion in metals. Most of those measurements are loose, and the size of the change is unchecked.", "with_the_guest_in_its_lowest_form_on_or_just_under_either_face": {"form": "in place of Mo, 0.5 Å beneath the outermost plane of a face, though open to the vacuum", "r²SCAN": {"site_without_the_guest": {"neighbours": "8 Mo at a mean 2.80 Å"}, "guest_off_that_site_A": 0.71, "guest_to_neighbours_A": {"Mo": [2.25, 2.27, 2.29, 2.3, 2.37]}, "largest_move_of_the_host_A": 0.07, "guest_Bader_charge_e": -0.93, "change_in_work_function_eV": -0.04, "segregation_energy_eV": -2.27}, "change_in_work_of_separation_eV_per_guest": {"r²SCAN": 0.6, "PBEsol": 0.65, "RPBE": 0.6}, "at_this_coverage": {"r²SCAN": {"J_m2": 0.1, "percent_of_the_clean_work": 2.3}}, "agreement": "The methods agree on the sign. In r²SCAN, PBEsol and RPBE it raises the work of separation of the boundary. They span 0.05 eV, or 8% of the largest."}, "with_the_guest_left_where_that_cut_finds_it": {"form": "added, 0.2 Å beyond the outermost plane of a face", "r²SCAN": {"guest_to_neighbours_A": {"Mo": [2.15, 2.27, 2.27, 2.32]}, "largest_move_of_the_host_A": 0.14, "guest_Bader_charge_e": -0.83, "change_in_work_function_eV": 0.11, "segregation_energy_eV": -2.12}, "change_in_work_of_separation_eV_per_guest": {"r²SCAN": 0.75, "PBEsol": 0.82, "RPBE": 0.76}, "at_this_coverage": {"r²SCAN": {"J_m2": 0.13, "percent_of_the_clean_work": 2.9}}, "agreement": "The methods agree on the sign. In r²SCAN, PBEsol and RPBE it raises the work of this parting, which isn't the easiest. They span 0.07 eV, or 9% of the largest."}}, "structure": {"about": "The lowest form at the boundary, relaxed in r²SCAN, in Å, from the guest outwards. The boundary is normal to z.", "cell": [[7.276, 6.806, 0.0], [-6.367, 6.806, 0.0], [0.0, 0.0, 25.746]], "atoms": "B 0.00 0.00 0.00; Mo -0.93 -0.62 1.84; Mo 1.11 -0.52 -1.88; Mo 0.07 1.94 -1.26; Mo 0.95 1.85 1.12; Mo -1.69 -0.50 -1.67; Mo 0.16 -2.43 -0.14; Mo 1.90 -0.62 1.58; Mo -1.73 1.81 1.06; Mo -2.68 1.93 -1.24; Mo 2.81 1.92 -1.23; Mo -2.60 -2.55 -0.10; Mo 0.06 1.39 3.52; Mo 2.88 -2.55 -0.15; Mo 0.04 -2.95 2.65; Mo -0.82 1.43 -3.62; Mo -3.61 -0.60 1.63; Mo -0.81 -2.88 -2.71; Mo 3.78 -0.52 -1.74; Mo 3.67 1.90 1.11; Mo -0.76 4.26 -0.13; Mo 1.93 1.45 -3.62; Mo 1.92 -2.91 -2.73; Mo 0.08 -0.98 -4.38; Mo 0.96 -1.02 4.28; Mo -2.68 1.40 3.51; Mo 2.78 1.38 3.50; Mo 1.96 4.26 -0.13; Mo -0.87 3.84 2.62; Mo -4.43 -0.52 -1.70; Mo -1.79 -1.02 4.32; Mo -2.70 -2.96 2.68; Mo 2.80 -2.96 2.63; Mo 1.01 3.93 -2.73; Mo 4.64 -0.59 1.59; Mo -4.48 1.92 1.10; Mo 1.85 3.86 2.64; Mo -0.86 -4.88 1.11; Mo -1.71 3.92 -2.73; Mo 0.96 -4.90 -1.21; Mo -2.65 -0.98 -4.36; Mo -3.55 1.42 -3.60; Mo -3.53 -2.88 -2.70; Mo 2.84 -0.99 -4.40; Mo -1.75 -4.89 -1.20; Mo 3.69 -1.01 4.24; Mo 4.65 1.43 -3.59; Mo -0.85 0.94 5.99; Mo 0.97 3.37 5.14; Mo 0.09 3.40 -5.25; Mo 1.00 0.94 -6.10; Mo -0.85 -3.44 5.16; Mo -4.51 -1.01 4.26; Mo 0.99 -3.42 -5.24; Mo 1.89 0.93 5.98; Mo -1.75 3.37 5.14; Mo -1.74 0.94 -6.10; Mo 1.88 -3.43 5.14; Mo 0.09 -5.38 -3.59; Mo -1.74 -3.41 -5.23; Mo 0.98 6.23 1.59; Mo 0.12 6.28 -1.72; Mo 0.97 -5.41 3.49; Mo 5.51 1.38 3.49; Mo -2.64 3.39 -5.24; Mo 2.82 3.40 -5.24; Mo 0.07 -1.48 6.81; Mo -5.37 -0.98 -4.36; Mo -3.58 0.94 5.99; Mo -0.84 -1.48 -6.91; Mo 5.54 -0.98 -4.37; Mo -3.58 -3.45 5.15; Mo 0.04 5.80 4.24; Mo 3.73 0.95 -6.10; Mo 1.89 -1.48 -6.92; Mo -2.67 -1.48 6.81; Mo 2.80 -1.48 6.80; Mo 4.61 0.93 5.98; Mo -4.46 0.94 -6.09; Mo -3.57 -1.48 -6.91; Mo 0.07 2.89 7.66; Mo -0.84 2.88 -7.75; Mo 0.07 -5.87 5.98; Mo 4.63 -1.48 -6.92; Mo 1.89 2.88 -7.75; Mo -0.82 -5.86 -6.09; Mo 0.98 0.47 8.53; Mo -2.66 2.89 7.65; Mo 2.79 2.89 7.66; Mo 0.98 -3.92 7.66; Mo 0.08 0.43 -8.65; Mo -0.85 5.33 6.79; Mo 0.07 -3.93 -7.75; Mo -1.75 0.47 8.53; Mo -1.75 -3.92 7.66; Mo 0.98 5.33 -6.91; Mo -5.40 -1.48 6.80; Mo -3.57 2.87 -7.75; Mo -2.65 0.43 -8.64; Mo -2.66 -3.93 -7.75; Mo 2.81 0.43 -8.65; Mo 3.71 0.47 8.53; Mo -0.84 -1.94 9.30; Mo 0.98 -1.96 -9.39; Mo -4.48 0.47 8.53; Mo 1.89 -1.94 9.30; Mo -1.75 -1.96 -9.38; Mo -3.57 -1.94 9.30; Mo -5.38 0.43 -8.64; Mo 5.54 0.43 -8.65; Mo 3.71 -1.96 -9.39; Mo -0.84 2.41 10.17; Mo 0.98 4.87 9.30; Mo 0.98 2.34 -10.24; Mo 4.62 -1.94 9.30; Mo 0.07 4.85 -9.39; Mo -4.48 -1.96 -9.39; Mo 1.88 2.41 10.17; Mo -1.75 2.34 -10.24; Mo -0.84 -6.34 8.52; Mo -3.57 2.41 10.17; Mo 0.06 -4.40 10.17; Mo 3.71 2.34 -10.24; Mo 0.06 0.04 11.14; Mo -0.84 -4.47 -10.24; Mo 1.89 -4.47 -10.24; Mo -0.88 0.00 -11.33; Mo -2.66 -4.40 10.17; Mo -2.67 0.04 11.14; Mo 1.84 0.00 -11.33; Mo 2.79 0.04 11.14; Mo -3.61 0.00 -11.33; Mo 1.02 -2.36 11.69; Mo 0.09 -2.52 -11.74; Mo -1.71 -2.36 11.69; Mo 4.57 0.00 -11.33; Mo -2.64 -2.52 -11.74; Mo 2.82 -2.52 -11.74; Mo -5.39 0.04 11.13; Mo 5.52 0.04 11.14; Mo 3.75 -2.36 11.69; Mo 0.11 4.44 11.69; Mo -0.82 4.29 -11.74; Mo 1.91 4.29 -11.74; Mo -4.44 -2.36 11.69; Mo 0.95 2.02 12.72; Mo -6.34 0.00 -11.33; Mo -1.78 2.02 12.72; Mo 3.67 2.02 12.72; Mo -0.87 -4.79 12.72; Mo -4.51 2.02 12.72"}, "run_times": ["relaxations with the learned potential PET-MAD, which propose the guest's sites, 3 runs (128 to 150 atoms): 59 to 493 s each on 16 vCPUs (AMD EPYC).", "r²SCAN relaxation, 16 runs (128 to 151 atoms): 170 to 1,094 s each on 8 vCPUs (AMD EPYC, Intel Xeon).", "r²SCAN single point, with a search for lower electronic states, in the DFT code (128 atoms): 340 s on 16 vCPUs (AMD EPYC).", "r²SCAN single point, with a search for lower electronic states, in the DFT code (129 atoms): 31 s on one H100.", "r²SCAN single point, with a search for lower electronic states, in the DFT code, 11 runs (128 to 151 atoms): 36 to 90 s each on one H200.", "PBEsol stresses of the perfect crystal, for its lattice, in the DFT code (1 atoms): 5 s on 16 vCPUs (AMD EPYC).", "PBEsol single point, with a search for lower electronic states, in the DFT code, 6 runs (129 to 151 atoms): 19 to 26 s each on one H200.", "PBEsol single point, with a search for lower electronic states, in the DFT code (128 atoms): 144 s on 16 vCPUs (AMD EPYC).", "RPBE stresses of the perfect crystal, for its lattice, in the DFT code (1 atoms): 4 s on 16 vCPUs (AMD EPYC).", "RPBE single point, with a search for lower electronic states, in the DFT code (129 atoms): 24 s on one H100.", "RPBE single point, with a search for lower electronic states, in the DFT code (128 atoms): 100 s on 16 vCPUs (AMD EPYC).", "RPBE single point, with a search for lower electronic states, in the DFT code, 5 runs (150 to 151 atoms): 19 to 30 s each on one H200.", "r²SCAN relaxation, 6 runs (150 to 151 atoms): 14 to 29 s each on one H200.", "r²SCAN relaxation (149 atoms): 1,344 s on 16 vCPUs (Intel Xeon)."]}